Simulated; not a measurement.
{"material": "Pm-3m LaSn₃(111) on P3₁21 Te(10-10)", "family": "metals on semiconductors and insulators", "design": {"substrate": "Te", "film": "LaSn3", "fit": 1}, "method": "One abrupt interface between two stoichiometric slabs in vacuum, at 0 K, with the film strained to the substrate. Indices are on the axes of each space group's standard setting. Each crystal was relaxed beforehand in r²SCAN+rVV10 in VASP. The learned potential PET-MAD ranked its faces and endings, and with D3 chose the arrangement, and but for magnetic metals and some other magnets set the film's thinning and inner displacements and each slab's far face, which DFT holds as they are. r²SCAN+rVV10 in our DFT code (PAW, 480 eV, dipole correction) relaxed up to 6 Å on each side of the interface, and the same atoms of each slab alone, for up to three pairs of endings. The values are those of the pair with the highest work of separation less the cost of its two cuts, which is the potential's less what the bare slabs gain in DFT. Band edges are those of the unstrained bulk crystals in HSE06, plus any spin–orbit shift from r²SCAN in VASP, lined up by the atoms' potentials in each slab's middle, and followed to the interface along any field there.", "check_against_measurements": {"summary": "The barriers were compared with published measurements on 249 pairs, whatever face was measured and with a pair's two barriers related by its measured gap, and were 0.45 eV off for electrons and 0.53 for holes (root mean square), with the largest misses on wide gaps. Their differences between two substrates under one metal beat predicting none, though for electrons only narrowly without the gaps of over 5 eV, but those between two metals on one substrate didn't: they were 0.44 eV off against 0.38, though 70% of those measured at 0.2 eV or more had the right sign. The works were compared with those of 62 pairs, mostly from liquid drops on ceramics or glass and then raised by 28% (the median by which the solid metals' calculated surface energies exceed their liquids' measured surface tensions), and were 0.76 J/m² too high on average, most of all on nitrides, SiC and diamond, and their differences were worse than predicting none (1.04 against 0.54 J/m²). The dipole is unchecked. Where two metals' barriers were calculated to differ by 0.65 eV or more, the measured difference was typically a third of that, so a ranking of metals is the calculation's, and may not hold in real contacts. The 25 electron barriers that were calculated at 0.6 eV or less, with 1.5 eV or more for holes, were 0.5 eV too low on average. About a fifth of the library was added after this comparison: most of its magnets, ordered alloys and semimetals, every crystal of over 24 atoms, and those with Pr, Nd or a noble gas. Eleven electron barriers with those metals, seven of them Cr's, were then 0.77 eV off, or 0.43 without Cr on BN, which was 2.2 eV too low. Three more were stopped unfinished.", "properties": {"electron barrier": {"bar": "missed, with an error in a change of substrate of 0.63 eV, against a bar of 0.40 and 1.31 for predicting no change", "least_change_taken_as_resolved": "0.65 eV"}, "hole barrier": {"bar": "missed, with an error in a change of substrate of 0.80 eV, against a bar of 0.40 and 1.71 for predicting no change", "least_change_taken_as_resolved": "0.8 eV"}}, "failed": {"a barrier's change between two metals on one substrate": "an error of 0.44 eV, against a bar of 0.40 and 0.38 for predicting no change", "work of separation": "an error in a change of 1.04 J/m², against a bar of 0.45 and 0.54 for predicting no change"}}, "known_limit": "Against measurements of liquid metals on crystals with a gap, this method's works of separation did worse than predicting no change. They are those of ideal, clean faces, and can be many times the measured ones, above all on diamond, SiC and nitrides.", "warnings": ["Nothing tests how far the two crystals would react in time, or whether this interface could be grown. Other faces, endings or oxygen contents can give very different values."], "caution": "Some of these results are doubtful; see the notes after them.", "substrate": {"formula": "Te", "space_group": "P3_121", "lattice_lengths_A": [4.467, 4.467, 5.95], "face": "(10-10)", "cells_in_the_ending": 1, "outer_planes_before_relaxing": "Te, Te at 1.0 Å, Te at 2.1 Å", "hse06_gap_eV": 0.41, "r2scan_rvv10_gap_without_spin_orbit_coupling_eV": 0.34, "spin_orbit_coupling_included": true, "bare_ionisation_energy_eV": 4.7, "bare_electron_affinity_eV": 4.29}, "film": {"formula": "LaSn3", "space_group": "Pm-3m", "lattice_lengths_A": [4.781, 4.781, 4.781], "face": "(111)", "cells_in_the_ending": 1, "outer_planes_before_relaxing": "LaSn₃, LaSn₃ at 2.8 Å", "on_the_relaxed_bare_face": "each element's outermost atom lies at a depth of 0.0 Å for Sn and 0.2 Å for La", "note": "The lattice lengths are the unstrained crystal's, and the bare levels the strained film's.", "bare_work_function_eV": 3.73}, "fit": "4 cells of LaSn₃(111) on 6 of Te(10-10), with [1-21] along [0001], in 159.5 Å² and 188 atoms; the film is strained by +1.6% and −0.9% in the plane and −0.1% along its normal", "values": {"electron_barrier_eV": 0.27, "hole_barrier_eV": 0.14, "work_of_separation_J_per_m2": 0.77, "shortest_distance_across_A": 2.9, "interface_dipole_eV": -0.83}, "standard_errors": {}, "definitions": {"electron_barrier_eV": "The substrate's conduction edge less the Fermi level.", "hole_barrier_eV": "The Fermi level less the substrate's valence edge.", "work_of_separation_J_per_m2": "The energy to part the interface into two relaxed slabs, with the film still strained.", "shortest_distance_across_A": "The shortest distance between an atom of the substrate and one of the film.", "interface_dipole_eV": "How far joining raises the film's levels against the substrate's, from where a common vacuum level puts them."}, "search": ["the learned potential PET-MAD, with D3's dispersion, relaxed 32 placings, and has a work of separation of 0.81 J/m² for this one", "Te ends, before relaxing and in one cell of its face, in Te, Te at 1.0 Å, Te at 2.1 Å", "LaSn₃ ends, before relaxing and in one cell of its face, in LaSn₃, LaSn₃ at 2.8 Å"], "other_endings": [], "bonding": "shortest distance across 2.90 Å (Sn–Te, the film's atom first); contacts within 1.17 times their covalent radii and 0.7 Å of both atoms' shortest: Sn–Te 6.3 per nm² at 2.90–3.24 Å, La–Te 5.6 per nm² at 3.14–3.53 Å", "structure": {"cell_A": [[0.0, 11.901, 0.0], [-13.4, 0.0, 0.0], [0.0, 0.0, 48.0]], "symbols": "Te Te Te Te Te Te Te Te Te Te Te Te Te Te Te Te Te Te Te Te Te Te Te Te Te Te Te Te Te Te Te Te Te Te Te Te Te Te Te Te Te Te Te Te Te Te Te Te Te Te Te Te Te Te Te Te Te Te Te Te Te Te Te Te Te Te Te Te Te Te Te Te Te Te Te Te Te Te Te Te Te Te Te Te Te Te Te Te Te Te Te Te Te Te Te Te Te Te Te Te Te Te Te Te Te Te Te Te La Sn Sn Sn La Sn Sn Sn La Sn Sn Sn La Sn Sn Sn La Sn Sn Sn La Sn Sn Sn La Sn Sn Sn La Sn Sn Sn La Sn Sn Sn La Sn Sn Sn La Sn Sn Sn La Sn Sn Sn La Sn Sn Sn La Sn Sn Sn La Sn Sn Sn La Sn Sn Sn La Sn Sn Sn La Sn Sn Sn La Sn Sn Sn La Sn Sn Sn", "substrate_atoms": 108, "positions_from_the_learned_potential_A": [[-6.18, 11.79, 6.54], [-7.86, 1.9, 7.45], [-6.12, 3.88, 8.57], [-8.36, 11.89, 10.46], [-5.65, 1.98, 11.47], [-8.34, 3.97, 12.5], [-6.11, 0.0, 14.32], [-7.88, 1.98, 15.34], [-6.11, 3.97, 16.37], [-8.34, 0.0, 18.18], [-5.65, 1.98, 19.21], [-8.34, 3.97, 20.24], [-6.11, 0.0, 22.05], [-7.88, 1.98, 23.08], [-6.11, 4.03, 24.16], [-8.84, 1.07, 25.88], [-6.24, 1.95, 26.84], [-7.97, 4.28, 28.27], [-6.18, 5.84, 6.54], [-7.86, 7.85, 7.45], [-6.12, 9.83, 8.57], [-8.36, 5.94, 10.46], [-5.65, 7.93, 11.47], [-8.34, 9.92, 12.5], [-6.11, 5.95, 14.32], [-7.88, 7.93, 15.34], [-6.11, 9.92, 16.37], [-8.34, 5.95, 18.18], [-5.65, 7.93, 19.21], [-8.34, 9.92, 20.24], [-6.11, 5.95, 22.05], [-7.88, 7.93, 23.08], [-6.17, 9.96, 24.15], [-8.44, 6.09, 25.94], [-5.59, 7.46, 27.15], [-7.92, 9.72, 27.95], [-1.72, 11.79, 6.54], [-3.4, 1.9, 7.45], [-1.65, 3.88, 8.57], [-3.89, 11.89, 10.46], [-1.18, 1.98, 11.47], [-3.87, 3.97, 12.5], [-1.64, 0.0, 14.32], [-3.42, 1.98, 15.34], [-1.64, 3.97, 16.37], [-3.87, 0.0, 18.18], [-1.18, 1.98, 19.21], [-3.87, 3.97, 20.24], [-1.64, 0.0, 22.05], [-3.42, 1.98, 23.08], [-1.58, 3.9, 24.09], [-4.27, 0.19, 25.8], [-1.47, 1.53, 27.55], [-3.78, 3.9, 28.11], [-1.72, 5.84, 6.54], [-3.4, 7.85, 7.45], [-1.65, 9.83, 8.57], [-3.89, 5.94, 10.46], [-1.18, 7.93, 11.47], [-3.87, 9.92, 12.5], [-1.64, 5.95, 14.32], [-3.42, 7.93, 15.34], [-1.64, 9.92, 16.37], [-3.87, 5.95, 18.18], [-1.18, 7.93, 19.21], [-3.87, 9.92, 20.24], [-1.64, 5.95, 22.05], [-3.42, 7.93, 23.08], [-1.69, 9.98, 24.21], [-3.84, 5.8, 25.8], [-1.53, 7.71, 26.91], [-4.24, 10.33, 28.11], [-10.65, 11.79, 6.54], [-12.33, 1.9, 7.45], [-10.58, 3.88, 8.57], [-12.83, 11.89, 10.46], [-10.12, 1.98, 11.47], [-12.81, 3.97, 12.5], [-10.57, 0.0, 14.32], [-12.35, 1.98, 15.34], [-10.57, 3.97, 16.37], [-12.81, 0.0, 18.18], [-10.12, 1.98, 19.21], [-12.81, 3.97, 20.24], [-10.57, 0.0, 22.05], [-12.35, 1.98, 23.08], [-10.58, 4.0, 24.12], [-13.13, 11.83, 26.08], [-10.41, 0.88, 28.31], [-12.2, 4.16, 27.79], [-10.65, 5.84, 6.54], [-12.33, 7.85, 7.45], [-10.58, 9.83, 8.57], [-12.83, 5.94, 10.46], [-10.12, 7.93, 11.47], [-12.81, 9.92, 12.5], [-10.57, 5.95, 14.32], [-12.35, 7.93, 15.34], [-10.57, 9.92, 16.37], [-12.81, 5.95, 18.18], [-10.12, 7.93, 19.21], [-12.81, 9.92, 20.24], [-10.57, 5.95, 22.05], [-12.35, 7.93, 23.08], [-10.61, 9.97, 24.13], [-12.85, 6.12, 25.93], [-10.07, 8.0, 27.15], [-13.28, 9.8, 28.21], [-12.29, 9.63, 41.28], [-3.78, 6.72, 41.46], [-2.24, 9.34, 41.45], [-0.7, 6.72, 41.45], [-12.29, 5.58, 38.67], [-0.61, 8.54, 38.74], [-2.24, 5.73, 38.76], [-10.58, 8.54, 38.73], [-2.24, 7.56, 36.0], [-10.61, 10.54, 36.0], [-12.29, 7.56, 36.0], [-0.56, 10.54, 36.0], [-12.33, 9.56, 33.36], [-3.93, 6.48, 33.16], [-2.27, 9.57, 33.22], [-0.58, 6.52, 33.32], [-12.33, 5.52, 30.61], [-0.72, 8.35, 30.74], [-2.26, 5.65, 30.39], [-10.56, 8.41, 30.63], [-5.59, 9.63, 41.28], [-10.48, 6.72, 41.46], [-8.94, 9.34, 41.45], [-7.4, 6.72, 41.45], [-5.59, 5.58, 38.67], [-7.31, 8.54, 38.74], [-8.94, 5.73, 38.76], [-3.88, 8.54, 38.73], [-8.94, 7.56, 36.0], [-3.91, 10.54, 36.0], [-5.59, 7.56, 36.0], [-7.26, 10.54, 36.0], [-5.62, 9.48, 33.26], [-10.67, 6.59, 33.35], [-8.98, 9.48, 33.32], [-7.16, 6.46, 33.26], [-5.62, 5.6, 30.12], [-7.42, 8.34, 30.54], [-9.0, 5.71, 30.64], [-3.77, 8.38, 30.57], [-2.24, 3.68, 41.28], [-7.13, 0.77, 41.46], [-5.59, 3.39, 41.45], [-4.05, 0.77, 41.45], [-2.24, 11.54, 38.67], [-3.96, 2.59, 38.74], [-5.59, 11.68, 38.76], [-0.53, 2.59, 38.73], [-5.59, 1.61, 36.0], [-0.56, 4.59, 36.0], [-2.24, 1.61, 36.0], [-3.91, 4.59, 36.0], [-2.26, 3.52, 33.26], [-7.3, 0.58, 33.35], [-5.6, 3.61, 33.17], [-3.84, 0.48, 33.24], [-2.05, 11.44, 30.2], [-4.05, 2.37, 30.67], [-5.52, 11.61, 30.52], [-0.34, 2.45, 30.32], [-8.94, 3.68, 41.28], [-0.43, 0.77, 41.46], [-12.29, 3.39, 41.45], [-10.75, 0.77, 41.45], [-8.94, 11.54, 38.67], [-10.66, 2.59, 38.74], [-12.29, 11.68, 38.76], [-7.23, 2.59, 38.73], [-12.29, 1.61, 36.0], [-7.26, 4.59, 36.0], [-8.94, 1.61, 36.0], [-10.61, 4.59, 36.0], [-8.95, 3.61, 33.33], [-0.61, 0.59, 33.21], [-12.32, 3.64, 33.36], [-10.59, 0.61, 33.28], [-8.84, 11.36, 30.63], [-10.66, 2.58, 30.66], [-12.19, 11.63, 30.65], [-7.14, 2.43, 30.63]], "relaxed_positions_A": [[-6.18, 11.79, 6.54], [-7.86, 1.9, 7.45], [-6.12, 3.88, 8.57], [-8.36, 11.89, 10.46], [-5.65, 1.98, 11.47], [-8.34, 3.97, 12.5], [-6.11, 0.0, 14.32], [-7.88, 1.98, 15.34], [-6.11, 3.97, 16.37], [-8.34, 0.0, 18.18], [-5.65, 1.98, 19.21], [-8.34, 3.97, 20.24], [-6.11, 0.0, 22.05], [-7.88, 1.98, 23.08], [-6.13, 4.01, 24.16], [-8.84, 1.0, 25.87], [-6.25, 1.87, 26.81], [-7.97, 4.24, 28.29], [-6.18, 5.84, 6.54], [-7.86, 7.85, 7.45], [-6.12, 9.83, 8.57], [-8.36, 5.94, 10.46], [-5.65, 7.93, 11.47], [-8.34, 9.92, 12.5], [-6.11, 5.95, 14.32], [-7.88, 7.93, 15.34], [-6.11, 9.92, 16.37], [-8.34, 5.95, 18.18], [-5.65, 7.93, 19.21], [-8.34, 9.92, 20.24], [-6.11, 5.95, 22.05], [-7.88, 7.93, 23.08], [-6.18, 9.97, 24.14], [-8.44, 6.06, 25.95], [-5.64, 7.39, 27.23], [-7.94, 9.75, 27.96], [-1.72, 11.79, 6.54], [-3.4, 1.9, 7.45], [-1.65, 3.88, 8.57], [-3.89, 11.89, 10.46], [-1.18, 1.98, 11.47], [-3.87, 3.97, 12.5], [-1.64, 0.0, 14.32], [-3.42, 1.98, 15.34], [-1.64, 3.97, 16.37], [-3.87, 0.0, 18.18], [-1.18, 1.98, 19.21], [-3.87, 3.97, 20.24], [-1.64, 0.0, 22.05], [-3.42, 1.98, 23.08], [-1.6, 3.95, 24.09], [-4.25, 0.19, 25.76], [-1.5, 1.42, 27.55], [-3.78, 3.92, 28.11], [-1.72, 5.84, 6.54], [-3.4, 7.85, 7.45], [-1.65, 9.83, 8.57], [-3.89, 5.94, 10.46], [-1.18, 7.93, 11.47], [-3.87, 9.92, 12.5], [-1.64, 5.95, 14.32], [-3.42, 7.93, 15.34], [-1.64, 9.92, 16.37], [-3.87, 5.95, 18.18], [-1.18, 7.93, 19.21], [-3.87, 9.92, 20.24], [-1.64, 5.95, 22.05], [-3.42, 7.93, 23.08], [-1.67, 9.97, 24.2], [-3.85, 5.82, 25.84], [-1.49, 7.73, 26.88], [-4.2, 10.26, 28.02], [-10.65, 11.79, 6.54], [-12.33, 1.9, 7.45], [-10.58, 3.88, 8.57], [-12.83, 11.89, 10.46], [-10.12, 1.98, 11.47], [-12.81, 3.97, 12.5], [-10.57, 0.0, 14.32], [-12.35, 1.98, 15.34], [-10.57, 3.97, 16.37], [-12.81, 0.0, 18.18], [-10.12, 1.98, 19.21], [-12.81, 3.97, 20.24], [-10.57, 0.0, 22.05], [-12.35, 1.98, 23.08], [-10.58, 4.0, 24.11], [-13.12, 11.8, 26.05], [-10.4, 0.84, 28.29], [-12.21, 4.18, 27.88], [-10.65, 5.84, 6.54], [-12.33, 7.85, 7.45], [-10.58, 9.83, 8.57], [-12.83, 5.94, 10.46], [-10.12, 7.93, 11.47], [-12.81, 9.92, 12.5], [-10.57, 5.95, 14.32], [-12.35, 7.93, 15.34], [-10.57, 9.92, 16.37], [-12.81, 5.95, 18.18], [-10.12, 7.93, 19.21], [-12.81, 9.92, 20.24], [-10.57, 5.95, 22.05], [-12.35, 7.93, 23.08], [-10.62, 9.95, 24.13], [-12.83, 6.12, 25.93], [-10.03, 8.02, 27.11], [-13.26, 9.8, 28.25], [-12.27, 9.57, 41.35], [-3.77, 6.66, 41.53], [-2.22, 9.28, 41.53], [-0.68, 6.66, 41.53], [-12.27, 5.53, 38.74], [-0.59, 8.49, 38.81], [-2.22, 5.67, 38.83], [-10.56, 8.49, 38.8], [-2.22, 7.51, 36.07], [-10.59, 10.48, 36.07], [-12.27, 7.51, 36.07], [-0.54, 10.48, 36.07], [-12.3, 9.53, 33.38], [-3.9, 6.47, 33.23], [-2.25, 9.54, 33.27], [-0.53, 6.48, 33.42], [-12.3, 5.48, 30.73], [-0.74, 8.28, 30.73], [-2.23, 5.64, 30.39], [-10.5, 8.38, 30.66], [-5.57, 9.57, 41.35], [-10.46, 6.66, 41.53], [-8.92, 9.28, 41.53], [-7.38, 6.66, 41.53], [-5.57, 5.53, 38.74], [-7.29, 8.49, 38.81], [-8.92, 5.67, 38.83], [-3.86, 8.49, 38.8], [-8.92, 7.51, 36.07], [-3.89, 10.48, 36.07], [-5.57, 7.51, 36.07], [-7.24, 10.48, 36.07], [-5.59, 9.45, 33.26], [-10.65, 6.56, 33.41], [-8.94, 9.45, 33.38], [-7.14, 6.43, 33.35], [-5.63, 5.52, 30.22], [-7.41, 8.34, 30.53], [-8.99, 5.75, 30.63], [-3.73, 8.3, 30.57], [-2.22, 3.62, 41.35], [-7.12, 0.71, 41.53], [-5.57, 3.33, 41.53], [-4.03, 0.71, 41.53], [-2.22, 11.48, 38.74], [-3.94, 2.53, 38.81], [-5.57, 11.62, 38.83], [-0.51, 2.54, 38.8], [-5.57, 1.56, 36.07], [-0.54, 4.53, 36.07], [-2.22, 1.56, 36.07], [-3.89, 4.53, 36.07], [-2.24, 3.51, 33.3], [-7.27, 0.54, 33.38], [-5.58, 3.57, 33.23], [-3.82, 0.47, 33.27], [-2.07, 11.35, 30.23], [-4.05, 2.32, 30.67], [-5.53, 11.62, 30.4], [-0.34, 2.44, 30.21], [-8.92, 3.62, 41.35], [-0.42, 0.71, 41.53], [-12.27, 3.33, 41.53], [-10.73, 0.71, 41.53], [-8.92, 11.48, 38.74], [-10.64, 2.53, 38.81], [-12.27, 11.62, 38.83], [-7.21, 2.54, 38.8], [-12.27, 1.56, 36.07], [-7.24, 4.53, 36.07], [-8.92, 1.56, 36.07], [-10.59, 4.53, 36.07], [-8.94, 3.58, 33.35], [-0.61, 0.56, 33.29], [-12.3, 3.54, 33.41], [-10.55, 0.59, 33.37], [-8.87, 11.35, 30.68], [-10.63, 2.56, 30.62], [-12.22, 11.72, 30.7], [-7.09, 2.38, 30.63]], "largest_force_eV_per_A": 0.022}, "notes_on_the_results": {"warnings": ["The joined cell has rearranged, moving an atom of Te in Te by 1.8 Å, and another search could end elsewhere.", "The crystals have begun to react or mix, and the values include that. These atoms have lost at least half of their shortest bonds to their own crystal, and are bonded to the other: 1 Te of Te (from Te to La)."]}, "run_times": ["structure search with the learned potential PET-MAD and D3 (188 atoms): 245 s on 16 vCPUs (AMD EPYC).", "r²SCAN+rVV10 potentials and edges of a bulk crystal in our DFT code (3 atoms): 4 s on 16 vCPUs (AMD EPYC).", "HSE06 band edges of a bulk crystal in our DFT code (3 atoms): 7 s on 16 vCPUs (AMD EPYC).", "r²SCAN+rVV10 relaxation of a slab in our DFT code, 3 runs (80 to 188 atoms): 187 to 898 s each on 16 vCPUs (AMD EPYC, Intel Xeon).", "r²SCAN+rVV10 single point of a slab in our DFT code (188 atoms): 713 s on 60 vCPUs (Intel Xeon).", "r²SCAN+rVV10 single point of a slab in our DFT code, 2 runs (80 to 108 atoms): 338 to 358 s each on 16 vCPUs (Intel Xeon)."]}